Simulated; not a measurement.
{"material": "Imm2 Cu₂SnTe₃(101) on P-3m1 Rb₂PtC₂(10-10)", "family": "metals on semiconductors and insulators", "design": {"substrate": "Rb2PtC2", "film": "Cu2SnTe3", "fit": 1}, "method": "One abrupt interface between two stoichiometric slabs in vacuum, at 0 K, with the film strained to the substrate. Indices are on the axes of each space group's standard setting. Each crystal was relaxed beforehand in r²SCAN+rVV10 in VASP. The learned potential PET-MAD ranked its faces and endings, and with D3 chose the arrangement, and but for magnetic metals and some other magnets set the film's thinning and inner displacements and each slab's far face, which DFT holds as they are. r²SCAN+rVV10 in our DFT code (PAW, 480 eV, dipole correction) relaxed up to 6 Å on each side of the interface, and the same atoms of each slab alone, for up to three pairs of endings. The values are those of the pair with the highest work of separation less the cost of its two cuts, which is the potential's less what the bare slabs gain in DFT. Band edges are those of the unstrained bulk crystals in HSE06, plus any spin–orbit shift from r²SCAN in VASP, lined up by the atoms' potentials in each slab's middle, and followed to the interface along any field there.", "check_against_measurements": {"summary": "The barriers were compared with published measurements on 249 pairs, whatever face was measured and with a pair's two barriers related by its measured gap, and were 0.45 eV off for electrons and 0.53 for holes (root mean square), with the largest misses on wide gaps. Their differences between two substrates under one metal beat predicting none, though for electrons only narrowly without the gaps of over 5 eV, but those between two metals on one substrate didn't: they were 0.44 eV off against 0.38, though 70% of those measured at 0.2 eV or more had the right sign. The works were compared with those of 62 pairs, mostly from liquid drops on ceramics or glass and then raised by 28% (the median by which the solid metals' calculated surface energies exceed their liquids' measured surface tensions), and were 0.76 J/m² too high on average, most of all on nitrides, SiC and diamond, and their differences were worse than predicting none (1.04 against 0.54 J/m²). The dipole is unchecked. Where two metals' barriers were calculated to differ by 0.65 eV or more, the measured difference was typically a third of that, so a ranking of metals is the calculation's, and may not hold in real contacts. The 25 electron barriers that were calculated at 0.6 eV or less, with 1.5 eV or more for holes, were 0.5 eV too low on average. About a fifth of the library was added after this comparison: most of its magnets, ordered alloys and semimetals, every crystal of over 24 atoms, and those with Pr, Nd or a noble gas. Eleven electron barriers with those metals, seven of them Cr's, were then 0.77 eV off, or 0.43 without Cr on BN, which was 2.2 eV too low. Three more were stopped unfinished.", "properties": {"electron barrier": {"bar": "missed, with an error in a change of substrate of 0.63 eV, against a bar of 0.40 and 1.31 for predicting no change", "least_change_taken_as_resolved": "0.65 eV"}, "hole barrier": {"bar": "missed, with an error in a change of substrate of 0.80 eV, against a bar of 0.40 and 1.71 for predicting no change", "least_change_taken_as_resolved": "0.8 eV"}}, "failed": {"a barrier's change between two metals on one substrate": "an error of 0.44 eV, against a bar of 0.40 and 0.38 for predicting no change", "work of separation": "an error in a change of 1.04 J/m², against a bar of 0.45 and 0.54 for predicting no change"}}, "known_limit": "Against measurements of liquid metals on crystals with a gap, this method's works of separation did worse than predicting no change. They are those of ideal, clean faces, and can be many times the measured ones, above all on diamond, SiC and nitrides.", "warnings": ["Nothing tests how far the two crystals would react in time, or whether this interface could be grown. Other faces, endings or oxygen contents can give very different values."], "caution": "Some of these results are doubtful; see the notes after them.", "substrate": {"formula": "Rb2PtC2", "space_group": "P-3m1", "lattice_lengths_A": [5.352, 5.352, 5.191], "face": "(10-10)", "cells_in_the_ending": 1, "outer_planes_before_relaxing": "Rb, PtC₂ at 1.5 Å", "on_the_relaxed_bare_face": "each element's outermost atom lies at a depth of 0.0 Å for Rb, 1.4 Å for C and 1.4 Å for Pt", "hse06_gap_eV": 1.49, "r2scan_rvv10_gap_without_spin_orbit_coupling_eV": 1.19, "spin_orbit_coupling_included": true, "bare_ionisation_energy_eV": 1.96, "bare_electron_affinity_eV": 0.47}, "film": {"formula": "Cu2SnTe3", "space_group": "Imm2", "lattice_lengths_A": [4.349, 12.919, 6.039], "face": "(101)", "cells_in_the_ending": 1, "outer_planes_before_relaxing": "Cu₂Sn, Te₃ at 0.9 Å", "on_the_relaxed_bare_face": "each element's outermost atom lies at a depth of 0.0 Å for Sn, 1.3 Å for Cu and 1.3 Å for Te", "note": "The lattice lengths are the unstrained crystal's, and the bare levels the strained film's.", "bare_work_function_eV": 4.34}, "fit": "3 cells of Cu₂SnTe₃(101) on 5 of Rb₂PtC₂(10-10), with [1-1-1] along [1-213], in 138.9 Å² and 197 atoms; the film is strained by +0.5% and −4.1% in the plane and +1.5% along its normal", "values": {"electron_barrier_eV": 1.35, "hole_barrier_eV": 0.14, "work_of_separation_J_per_m2": 0.4, "shortest_distance_across_A": 2.7, "interface_dipole_eV": 2.53}, "standard_errors": {}, "definitions": {"electron_barrier_eV": "The substrate's conduction edge less the Fermi level.", "hole_barrier_eV": "The Fermi level less the substrate's valence edge.", "work_of_separation_J_per_m2": "The energy to part the interface into two relaxed slabs, with the film still strained.", "shortest_distance_across_A": "The shortest distance between an atom of the substrate and one of the film.", "interface_dipole_eV": "How far joining raises the film's levels against the substrate's, from where a common vacuum level puts them."}, "search": ["the learned potential PET-MAD, with D3's dispersion, relaxed 32 placings, and has a work of separation of 0.49 J/m² for this one", "Rb₂PtC₂ ends, before relaxing and in one cell of its face, in Rb, PtC₂ at 1.5 Å", "Cu₂SnTe₃ ends, before relaxing and in one cell of its face, in Cu₂Sn, Te₃ at 0.9 Å"], "other_endings": [], "bonding": "shortest distance across 2.70 Å (Sn–Pt, the film's atom first); contacts within 1.17 times their covalent radii and 0.7 Å of both atoms' shortest: Sn–Pt 1.4 per nm² at 2.70–2.71 Å, Cu–Rb 5.0 per nm² at 3.19–3.63 Å, Sn–Rb 1.4 per nm² at 3.36–4.04 Å, Te–Rb 7.2 per nm² at 3.62–4.01 Å", "structure": {"cell_A": [[5.191, 5.352, 0.0], [-15.572, 10.704, 0.0], [0.0, 0.0, 50.4]], "symbols": "Rb Pt C C Rb Rb Pt C C Rb Rb Pt C C Rb Rb Pt C C Rb Rb Pt C C Rb Rb Pt C C Rb Rb Pt C C Rb Rb Pt C C Rb Rb Pt C C Rb Rb Pt C C Rb Rb Pt C C Rb Rb Pt C C Rb Rb Pt C C Rb Rb Pt C C Rb Rb Pt C C Rb Rb Pt C C Rb Rb Pt C C Rb Rb Pt C C Rb Rb Pt C C Rb Rb Pt C C Rb Rb Pt C C Rb Rb Pt C C Rb Rb Pt C C Rb Rb Pt C C Rb Rb Pt C C Rb Te Te Te Sn Cu Cu Te Te Te Sn Cu Cu Te Te Te Sn Cu Cu Te Te Te Sn Cu Cu Te Te Te Sn Cu Cu Te Te Te Sn Cu Cu Te Te Te Sn Cu Cu Te Te Te Sn Cu Cu Te Te Te Sn Cu Cu Te Te Te Sn Cu Cu Te Te Te Sn Cu Cu Te Te Te Sn Cu Cu", "substrate_atoms": 125, "positions_from_the_learned_potential_A": [[-8.75, 13.38, 7.49], [-10.6, 10.7, 8.89], [-7.37, 10.7, 8.91], [-8.63, 10.7, 8.93], [-6.64, 13.38, 10.49], [-14.16, 10.7, 11.97], [-10.38, 13.38, 13.51], [-7.15, 13.38, 13.51], [-8.42, 13.38, 13.51], [-6.66, 10.7, 15.06], [-8.91, 13.38, 16.6], [-10.38, 10.7, 18.15], [-7.15, 10.7, 18.15], [-8.42, 10.7, 18.15], [-6.66, 13.38, 19.69], [-14.1, 10.7, 21.24], [-10.38, 13.38, 22.78], [-7.15, 13.38, 22.78], [-8.42, 13.38, 22.78], [-6.73, 10.66, 24.39], [-8.73, 13.4, 25.8], [-10.36, 10.7, 27.05], [-7.16, 10.71, 27.45], [-8.4, 10.67, 27.24], [-12.2, 9.08, 29.32], [-3.56, 8.03, 7.49], [-5.41, 5.34, 8.89], [-2.18, 5.35, 8.91], [-3.44, 5.35, 8.93], [-1.45, 8.03, 10.49], [-3.78, 10.7, 11.97], [-5.19, 8.03, 13.51], [-1.96, 8.03, 13.51], [-3.23, 8.03, 13.51], [-1.47, 5.35, 15.06], [-3.72, 8.03, 16.6], [-5.19, 5.35, 18.15], [-1.96, 5.35, 18.15], [-3.23, 5.35, 18.15], [-1.47, 8.03, 19.69], [-3.72, 10.7, 21.24], [-5.19, 8.03, 22.78], [-1.96, 8.03, 22.78], [-3.23, 8.03, 22.78], [-1.45, 5.35, 24.3], [-3.86, 8.07, 26.04], [-5.19, 5.27, 27.78], [-1.98, 5.33, 27.29], [-3.24, 5.32, 27.43], [-1.85, 7.69, 29.15], [-8.75, 8.03, 7.49], [-5.41, 10.7, 8.89], [-7.37, 5.35, 8.91], [-3.44, 10.7, 8.93], [-6.64, 8.03, 10.49], [-8.97, 10.7, 11.97], [-10.38, 8.03, 13.51], [-7.15, 8.03, 13.51], [-8.42, 8.03, 13.51], [-6.66, 5.35, 15.06], [-8.91, 8.03, 16.6], [-5.19, 10.7, 18.15], [-7.15, 5.35, 18.15], [-3.23, 10.7, 18.15], [-6.66, 8.03, 19.69], [-8.91, 10.7, 21.24], [-10.38, 8.03, 22.78], [-7.15, 8.03, 22.78], [-8.42, 8.03, 22.78], [-6.56, 5.33, 24.47], [-9.05, 7.88, 25.9], [-5.22, 10.76, 27.86], [-7.17, 5.28, 27.72], [-3.24, 10.67, 27.77], [-7.5, 8.05, 29.16], [1.63, 2.68, 7.49], [4.97, 5.34, 8.89], [-12.56, 10.7, 8.91], [-13.82, 10.7, 8.93], [-11.83, 13.38, 10.49], [1.41, 5.35, 11.97], [-0.0, 2.68, 13.51], [-12.34, 13.38, 13.51], [1.96, 2.68, 13.51], [-11.85, 10.7, 15.06], [1.47, 2.68, 16.6], [-0.0, 0.0, 18.15], [-12.34, 10.7, 18.15], [-13.61, 10.7, 18.15], [-11.85, 13.38, 19.69], [1.47, 5.35, 21.24], [-0.0, 2.68, 22.78], [-12.34, 13.38, 22.78], [1.96, 2.68, 22.78], [-11.88, 10.73, 24.13], [1.57, 2.76, 25.96], [-15.55, 10.71, 27.2], [-12.33, 10.81, 27.04], [-13.59, 10.76, 27.11], [-10.77, 13.32, 28.95], [-3.56, 2.68, 7.49], [-0.22, 5.34, 8.89], [3.01, 5.35, 8.91], [1.75, 5.35, 8.93], [-1.45, 2.67, 10.49], [-3.78, 5.35, 11.97], [-0.0, 8.03, 13.51], [-1.96, 2.68, 13.51], [-3.23, 2.68, 13.51], [3.72, 5.35, 15.06], [-3.72, 2.68, 16.6], [-0.0, 5.35, 18.15], [3.23, 5.35, 18.15], [1.96, 5.35, 18.15], [-1.47, 2.68, 19.69], [-3.72, 5.35, 21.24], [-0.0, 8.03, 22.78], [-1.96, 2.68, 22.78], [-3.23, 2.68, 22.78], [3.71, 5.37, 24.27], [-3.78, 2.7, 25.9], [-0.01, 5.39, 27.28], [3.23, 5.36, 27.29], [1.97, 5.41, 27.31], [-1.53, 2.59, 28.92], [-6.16, 9.05, 42.89], [-10.13, 8.15, 42.91], [-2.36, 10.46, 42.87], [-6.74, 11.6, 42.07], [-7.89, 7.45, 41.91], [-3.85, 8.62, 41.91], [-10.66, 10.23, 39.35], [-7.69, 7.59, 39.36], [-6.83, 11.66, 39.16], [-4.21, 10.99, 38.42], [-5.49, 6.91, 38.34], [-8.39, 9.81, 38.33], [-8.3, 9.62, 35.79], [-12.25, 8.77, 35.79], [-4.44, 11.08, 35.57], [-8.73, 12.17, 34.74], [-10.04, 8.11, 34.72], [-6.01, 9.22, 34.82], [-5.83, 9.24, 32.27], [-10.02, 8.06, 32.15], [-7.07, 5.14, 31.94], [-5.99, 11.33, 30.37], [-7.63, 7.55, 32.29], [-10.47, 10.5, 31.87], [0.76, 7.27, 42.89], [-3.21, 6.36, 42.91], [-0.63, 3.33, 42.87], [-5.01, 4.47, 42.07], [-0.97, 5.66, 41.91], [-2.12, 1.49, 41.91], [-3.74, 8.45, 39.35], [-0.77, 5.81, 39.36], [-5.1, 4.52, 39.16], [-2.48, 3.86, 38.42], [1.43, 5.13, 38.34], [-1.47, 8.03, 38.33], [-1.38, 7.84, 35.79], [-5.33, 6.99, 35.79], [-2.82, 3.87, 35.58], [-7.0, 5.03, 34.8], [-3.12, 6.28, 34.8], [0.85, 7.36, 34.62], [0.92, 7.56, 32.04], [-3.08, 6.22, 32.24], [-0.31, 3.29, 32.24], [-4.64, 4.71, 30.36], [-0.69, 5.72, 31.91], [-3.49, 8.62, 31.97], [-13.08, 10.83, 42.89], [3.72, 4.58, 42.91], [-9.28, 12.25, 42.87], [1.91, 2.68, 42.07], [-9.62, 14.58, 41.91], [-10.77, 10.41, 41.91], [3.18, 6.66, 39.35], [-9.42, 14.73, 39.36], [1.82, 2.74, 39.16], [-11.13, 12.78, 38.42], [-12.41, 8.69, 38.34], [0.26, 0.89, 38.33], [0.35, 0.7, 35.79], [1.59, 5.21, 35.79], [-11.35, 12.86, 35.57], [-0.15, 3.26, 35.02], [3.79, 4.54, 34.72], [-12.92, 11.01, 34.8], [-12.87, 11.04, 32.24], [3.86, 4.37, 32.16], [-8.6, 12.12, 31.85], [2.0, 2.67, 30.78], [-9.3, 14.53, 31.96], [-1.96, 1.39, 32.1]], "relaxed_positions_A": [[-8.75, 13.38, 7.49], [-10.6, 10.7, 8.89], [-7.37, 10.7, 8.91], [-8.63, 10.7, 8.93], [-6.64, 13.38, 10.49], [-14.16, 10.7, 11.97], [-10.38, 13.38, 13.51], [-7.15, 13.38, 13.51], [-8.42, 13.38, 13.51], [-6.66, 10.7, 15.06], [-8.91, 13.38, 16.6], [-10.38, 10.7, 18.15], [-7.15, 10.7, 18.15], [-8.42, 10.7, 18.15], [-6.66, 13.38, 19.69], [-14.1, 10.7, 21.24], [-10.38, 13.38, 22.78], [-7.15, 13.38, 22.78], [-8.42, 13.38, 22.78], [-6.76, 10.66, 24.37], [-8.72, 13.41, 25.79], [-10.35, 10.72, 27.09], [-7.15, 10.69, 27.46], [-8.4, 10.67, 27.27], [-12.22, 9.07, 29.31], [-3.56, 8.03, 7.49], [-5.41, 5.34, 8.89], [-2.18, 5.35, 8.91], [-3.44, 5.35, 8.93], [-1.45, 8.03, 10.49], [-3.78, 10.7, 11.97], [-5.19, 8.03, 13.51], [-1.96, 8.03, 13.51], [-3.23, 8.03, 13.51], [-1.47, 5.35, 15.06], [-3.72, 8.03, 16.6], [-5.19, 5.35, 18.15], [-1.96, 5.35, 18.15], [-3.23, 5.35, 18.15], [-1.47, 8.03, 19.69], [-3.72, 10.7, 21.24], [-5.19, 8.03, 22.78], [-1.96, 8.03, 22.78], [-3.23, 8.03, 22.78], [-1.44, 5.34, 24.32], [-3.83, 8.03, 26.0], [-5.17, 5.27, 27.76], [-1.93, 5.32, 27.38], [-3.19, 5.31, 27.48], [-1.89, 7.74, 29.13], [-8.75, 8.03, 7.49], [-5.41, 10.7, 8.89], [-7.37, 5.35, 8.91], [-3.44, 10.7, 8.93], [-6.64, 8.03, 10.49], [-8.97, 10.7, 11.97], [-10.38, 8.03, 13.51], [-7.15, 8.03, 13.51], [-8.42, 8.03, 13.51], [-6.66, 5.35, 15.06], [-8.91, 8.03, 16.6], [-5.19, 10.7, 18.15], [-7.15, 5.35, 18.15], [-3.23, 10.7, 18.15], [-6.66, 8.03, 19.69], [-8.91, 10.7, 21.24], [-10.38, 8.03, 22.78], [-7.15, 8.03, 22.78], [-8.42, 8.03, 22.78], [-6.63, 5.33, 24.44], [-9.11, 7.9, 25.88], [-5.2, 10.71, 27.81], [-7.15, 5.27, 27.73], [-3.22, 10.65, 27.78], [-7.44, 8.02, 29.09], [1.63, 2.68, 7.49], [4.97, 5.34, 8.89], [-12.56, 10.7, 8.91], [-13.82, 10.7, 8.93], [-11.83, 13.38, 10.49], [1.41, 5.35, 11.97], [0.0, 2.68, 13.51], [-12.34, 13.38, 13.51], [1.96, 2.68, 13.51], [-11.85, 10.7, 15.06], [1.47, 2.68, 16.6], [0.0, 0.0, 18.15], [-12.34, 10.7, 18.15], [-13.61, 10.7, 18.15], [-11.85, 13.38, 19.69], [1.47, 5.35, 21.24], [0.0, 2.68, 22.78], [-12.34, 13.38, 22.78], [1.96, 2.68, 22.78], [-11.9, 10.74, 24.14], [1.59, 2.77, 25.93], [-15.53, 10.74, 27.24], [-12.31, 10.83, 27.06], [-13.58, 10.79, 27.14], [-10.86, 13.36, 28.88], [-3.56, 2.68, 7.49], [-0.22, 5.34, 8.89], [3.01, 5.35, 8.91], [1.75, 5.35, 8.93], [-1.45, 2.67, 10.49], [-3.78, 5.35, 11.97], [0.0, 8.03, 13.51], [-1.96, 2.68, 13.51], [-3.23, 2.68, 13.51], [3.72, 5.35, 15.06], [-3.72, 2.68, 16.6], [0.0, 5.35, 18.15], [3.23, 5.35, 18.15], [1.96, 5.35, 18.15], [-1.47, 2.68, 19.69], [-3.72, 5.35, 21.24], [0.0, 8.03, 22.78], [-1.96, 2.68, 22.78], [-3.23, 2.68, 22.78], [3.72, 5.36, 24.28], [-3.75, 2.69, 25.89], [0.03, 5.37, 27.36], [3.26, 5.36, 27.33], [1.99, 5.4, 27.38], [-1.63, 2.57, 28.94], [-6.1, 9.06, 42.91], [-10.07, 8.16, 42.93], [-2.31, 10.47, 42.9], [-6.69, 11.61, 42.09], [-7.84, 7.46, 41.93], [-3.8, 8.63, 41.93], [-10.61, 10.24, 39.37], [-7.64, 7.6, 39.38], [-6.78, 11.67, 39.18], [-4.16, 11.0, 38.44], [-5.44, 6.92, 38.36], [-8.34, 9.82, 38.35], [-8.25, 9.63, 35.82], [-12.2, 8.78, 35.82], [-4.39, 11.09, 35.59], [-8.66, 12.17, 34.72], [-9.99, 8.11, 34.76], [-5.95, 9.24, 34.86], [-5.95, 9.25, 32.31], [-10.07, 8.07, 32.19], [-7.13, 5.11, 31.97], [-5.95, 11.32, 30.34], [-7.69, 7.51, 32.23], [-10.49, 10.51, 31.91], [0.82, 7.28, 42.91], [-3.15, 6.37, 42.93], [-0.58, 3.34, 42.9], [-4.96, 4.48, 42.09], [-0.92, 5.68, 41.93], [-2.07, 1.5, 41.93], [-3.69, 8.46, 39.37], [-0.72, 5.82, 39.38], [-5.05, 4.53, 39.18], [-2.43, 3.87, 38.44], [1.48, 5.14, 38.36], [-1.42, 8.04, 38.35], [-1.33, 7.85, 35.82], [-5.28, 7.0, 35.82], [-2.78, 3.88, 35.59], [-6.95, 5.03, 34.81], [-3.07, 6.29, 34.81], [0.89, 7.37, 34.63], [0.87, 7.54, 32.05], [-3.14, 6.24, 32.24], [-0.37, 3.3, 32.25], [-4.68, 4.71, 30.36], [-0.75, 5.72, 31.89], [-3.6, 8.64, 32.0], [-13.03, 10.84, 42.91], [3.77, 4.59, 42.93], [-9.23, 12.26, 42.9], [1.96, 2.69, 42.09], [-9.57, 14.6, 41.93], [-10.72, 10.42, 41.93], [3.23, 6.67, 39.37], [-9.37, 14.74, 39.38], [1.87, 2.75, 39.18], [-11.08, 12.79, 38.44], [-12.36, 8.7, 38.36], [0.31, 0.9, 38.35], [0.4, 0.71, 35.82], [1.64, 5.22, 35.82], [-11.29, 12.85, 35.58], [-0.11, 3.27, 35.03], [3.84, 4.52, 34.75], [-12.87, 11.02, 34.83], [-12.9, 11.04, 32.27], [3.83, 4.39, 32.18], [-8.64, 12.13, 31.81], [1.96, 2.67, 30.79], [-9.34, 14.53, 31.96], [-2.0, 1.41, 32.14]], "largest_force_eV_per_A": 0.023}, "notes_on_the_results": {"warnings": ["The slab of Rb₂PtC₂ carries a field, by which its levels are put 0.14 eV higher at the interface than in its middle. The values are less sure for that.", "Cu₂SnTe₃ has few states at its Fermi level, which its faces, strain or doping can therefore move, and it's calculated without spin–orbit coupling.", "The crystals have begun to react or mix, and the values include that. These atoms have lost at least half of their shortest bonds to their own crystal, and are bonded to the other: 1 Rb of Rb₂PtC₂ (from C to Cu)."]}, "run_times": ["structure search with the learned potential PET-MAD and D3 (197 atoms): 469 s on 16 vCPUs (AMD EPYC).", "r²SCAN+rVV10 potentials and edges of a bulk crystal in our DFT code (5 atoms): 4 s on 16 vCPUs (AMD EPYC).", "HSE06 band edges of a bulk crystal in our DFT code (5 atoms): 6 s on 16 vCPUs (AMD EPYC).", "r²SCAN+rVV10 relaxation of a slab in our DFT code, 3 runs (72 to 197 atoms): 173 to 1,339 s each on 16 vCPUs (Intel Xeon).", "r²SCAN+rVV10 single point of a slab in our DFT code (197 atoms): 589 s on 60 vCPUs (AMD EPYC).", "r²SCAN+rVV10 single point of a slab in our DFT code, 2 runs (72 to 125 atoms): 285 to 351 s each on 16 vCPUs (Intel Xeon)."]}